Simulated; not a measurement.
{"material": "Pm-3n Mo₃Ga(100) on R-3c Al₂O₃(01-12)", "family": "metals on semiconductors and insulators", "design": {"substrate": "Al2O3", "film": "Mo3Ga", "fit": 1}, "method": "One abrupt interface between two stoichiometric slabs in vacuum, at 0 K, with the film strained to the substrate. Indices are on the axes of each space group's standard setting. Each crystal was relaxed beforehand in r²SCAN+rVV10 in VASP. The learned potential PET-MAD ranked its faces and endings, and with D3 chose the arrangement, and but for magnetic metals and some other magnets set the film's thinning and inner displacements and each slab's far face, which DFT holds as they are. r²SCAN+rVV10 in our DFT code (PAW, 480 eV, dipole correction) relaxed up to 6 Å on each side of the interface, and the same atoms of each slab alone, for up to three pairs of endings. The values are those of the pair with the highest work of separation less the cost of its two cuts, which is the potential's less what the bare slabs gain in DFT. Band edges are those of the unstrained bulk crystals in HSE06, plus any spin–orbit shift from r²SCAN in VASP, lined up by the atoms' potentials in each slab's middle, and followed to the interface along any field there.", "check_against_measurements": {"summary": "The barriers were compared with published measurements on 249 pairs, whatever face was measured and with a pair's two barriers related by its measured gap, and were 0.45 eV off for electrons and 0.53 for holes (root mean square), with the largest misses on wide gaps. Their differences between two substrates under one metal beat predicting none, though for electrons only narrowly without the gaps of over 5 eV, but those between two metals on one substrate didn't: they were 0.44 eV off against 0.38, though 70% of those measured at 0.2 eV or more had the right sign. The works were compared with those of 62 pairs, mostly from liquid drops on ceramics or glass and then raised by 28% (the median by which the solid metals' calculated surface energies exceed their liquids' measured surface tensions), and were 0.76 J/m² too high on average, most of all on nitrides, SiC and diamond, and their differences were worse than predicting none (1.04 against 0.54 J/m²). The dipole is unchecked. Where two metals' barriers were calculated to differ by 0.65 eV or more, the measured difference was typically a third of that, so a ranking of metals is the calculation's, and may not hold in real contacts. The 25 electron barriers that were calculated at 0.6 eV or less, with 1.5 eV or more for holes, were 0.5 eV too low on average. About a fifth of the library was added after this comparison: most of its magnets, ordered alloys and semimetals, every crystal of over 24 atoms, and those with Pr, Nd or a noble gas. Eleven electron barriers with those metals, seven of them Cr's, were then 0.77 eV off, or 0.43 without Cr on BN, which was 2.2 eV too low. Three more were stopped unfinished.", "properties": {"electron barrier": {"bar": "missed, with an error in a change of substrate of 0.63 eV, against a bar of 0.40 and 1.31 for predicting no change", "least_change_taken_as_resolved": "0.65 eV"}, "hole barrier": {"bar": "missed, with an error in a change of substrate of 0.80 eV, against a bar of 0.40 and 1.71 for predicting no change", "least_change_taken_as_resolved": "0.8 eV"}}, "failed": {"a barrier's change between two metals on one substrate": "an error of 0.44 eV, against a bar of 0.40 and 0.38 for predicting no change", "work of separation": "an error in a change of 1.04 J/m², against a bar of 0.45 and 0.54 for predicting no change"}}, "known_limit": "Against measurements of liquid metals on crystals with a gap, this method's works of separation did worse than predicting no change. They are those of ideal, clean faces, and can be many times the measured ones, above all on diamond, SiC and nitrides. Our DFT code often warns that a k-mesh, which is shifted off Γ, lacks the crystal's symmetry. For 107 bulk crystals with that warning, the HSE06 gaps were within 0.1 eV of VASP's. Its effect on the slabs is untested.", "warnings": ["Nothing tests how far the two crystals would react in time, or whether this interface could be grown. Other faces, endings or oxygen contents can give very different values."], "substrate": {"formula": "Al2O3", "space_group": "R-3c", "lattice_lengths_A": [4.749, 4.749, 12.952], "face": "(01-12)", "cells_in_the_ending": 1, "outer_planes_before_relaxing": "O₂, Al₂ at 0.4 Å, O₂ at 1.1 Å, Al₂ at 1.8 Å", "on_the_relaxed_bare_face": "each element's outermost atom lies at a depth of 0.0 Å for O and 0.4 Å for Al", "hse06_gap_eV": 8.2, "r2scan_rvv10_gap_without_spin_orbit_coupling_eV": 7.18, "spin_orbit_coupling_included": false, "bare_ionisation_energy_eV": 8.26, "bare_electron_affinity_eV": 0.06}, "film": {"formula": "Mo3Ga", "space_group": "Pm-3n", "lattice_lengths_A": [4.935, 4.935, 4.935], "face": "(100)", "cells_in_the_ending": 1, "outer_planes_before_relaxing": "Mo, Mo₂Ga at 1.2 Å, Mo at 2.5 Å", "on_the_relaxed_bare_face": "each element's outermost atom lies at a depth of 0.0 Å for Mo and 0.9 Å for Ga", "note": "The lattice lengths are the unstrained crystal's, and the bare levels the strained film's.", "bare_work_function_eV": 4.18}, "fit": "1 cell of Mo₃Ga(100) on 1 of Al₂O₃(01-12), with [001] along [2-1-10], in 24.3 Å² and 70 atoms; the film is strained by +3.6% and −3.8% in the plane and +0.1% along its normal", "values": {"electron_barrier_eV": 3.47, "hole_barrier_eV": 4.72, "work_of_separation_J_per_m2": 1.89, "shortest_distance_across_A": 2.15, "interface_dipole_eV": 0.64}, "standard_errors": {}, "definitions": {"electron_barrier_eV": "The substrate's conduction edge less the Fermi level.", "hole_barrier_eV": "The Fermi level less the substrate's valence edge.", "work_of_separation_J_per_m2": "The energy to part the interface into two relaxed slabs, with the film still strained.", "shortest_distance_across_A": "The shortest distance between an atom of the substrate and one of the film.", "interface_dipole_eV": "How far joining raises the film's levels against the substrate's, from where a common vacuum level puts them."}, "search": ["the learned potential PET-MAD, with D3's dispersion, relaxed 32 placings of 2 pairs of endings, and has a work of separation of 1.95 J/m² for this one", "Al₂O₃ ends, before relaxing and in one cell of its face, in O₂, Al₂ at 0.4 Å, O₂ at 1.1 Å, Al₂ at 1.8 Å", "Mo₃Ga ends, before relaxing and in one cell of its face, in Mo, Mo₂Ga at 1.2 Å, Mo at 2.5 Å"], "other_endings": ["in the same DFT with Mo₃Ga ending in Mo₂Ga, Mo at 1.2 Å, Mo₂Ga at 2.5 Å, which ranks 0.42 J/m² behind: electron barrier 3.82 eV, hole barrier 4.38 eV, dipole +0.85 eV and work of separation 1.67 J/m², with a bare work function of 4.73 eV for Mo₃Ga and Mo–O nearest across (its joined cell's furthest atom, of Mo, moved 0.31 Å)"], "bonding": "shortest distance across 2.15 Å (Mo–O, the film's atom first); contacts within 1.17 times their covalent radii and 0.7 Å of both atoms' shortest: Mo–O 12.4 per nm² at 2.15–2.51 Å, Mo–Al 8.2 per nm² at 2.71–2.83 Å", "structure": {"cell_A": [[4.749, 0.0, 0.0], [0.0, 5.115, 0.0], [0.0, 0.0, 43.2]], "symbols": "O O Al Al O O Al Al O O O O Al Al O O Al Al O O O O Al Al O O Al Al O O O O Al Al O O Al Al O O O O Al Al O O Al Al O O Mo Mo Ga Mo Mo Mo Ga Mo Mo Mo Ga Mo Mo Mo Ga Mo Mo Mo Ga Mo", "substrate_atoms": 50, "positions_from_the_learned_potential_A": [[3.14, 1.02, 7.37], [3.98, 3.57, 7.37], [4.61, 0.12, 7.78], [2.51, 2.68, 7.78], [1.44, 4.15, 8.29], [0.93, 1.6, 8.29], [2.36, 0.47, 9.06], [0.02, 3.03, 9.06], [4.01, 4.85, 9.51], [3.11, 2.29, 9.51], [0.74, 3.12, 10.79], [1.64, 0.56, 10.79], [2.38, 2.35, 11.17], [4.75, 4.91, 11.17], [3.83, 1.23, 11.88], [3.29, 3.79, 11.88], [0.0, 2.68, 12.59], [2.37, 0.12, 12.59], [1.65, 1.91, 12.94], [0.73, 4.47, 12.94], [3.1, 0.21, 14.29], [4.02, 2.76, 14.29], [4.75, 4.55, 14.64], [2.37, 2.0, 14.64], [1.45, 3.44, 15.35], [0.92, 0.88, 15.35], [2.37, 4.88, 16.06], [0.0, 2.32, 16.06], [4.02, 4.11, 16.42], [3.1, 1.56, 16.42], [0.73, 2.41, 17.76], [1.65, 4.97, 17.76], [2.37, 1.64, 18.12], [4.75, 4.2, 18.12], [3.83, 0.52, 18.84], [3.29, 3.09, 18.82], [0.0, 1.98, 19.52], [2.37, 4.52, 19.52], [1.64, 1.21, 19.9], [0.73, 3.76, 19.91], [3.08, 4.59, 21.23], [4.04, 2.07, 21.22], [4.71, 3.82, 21.6], [2.4, 1.31, 21.55], [1.45, 2.7, 22.41], [0.88, 0.13, 22.35], [2.36, 4.29, 23.03], [0.01, 1.6, 23.13], [3.91, 3.31, 23.43], [3.11, 0.83, 23.25], [4.57, 0.79, 35.48], [4.56, 3.31, 35.48], [2.19, 4.6, 35.83], [2.19, 2.04, 34.63], [1.01, 4.61, 33.28], [3.36, 4.61, 33.27], [4.56, 2.05, 33.19], [2.18, 2.05, 32.03], [4.56, 0.78, 30.82], [4.56, 3.32, 30.81], [2.18, 4.61, 30.81], [2.19, 2.04, 29.61], [1.0, 4.63, 28.35], [3.38, 4.63, 28.36], [4.56, 2.11, 28.38], [2.18, 2.07, 27.09], [4.61, 0.85, 26.04], [4.58, 3.32, 25.75], [2.19, 4.65, 25.88], [2.33, 2.21, 24.69]], "relaxed_positions_A": [[3.14, 1.02, 7.37], [3.98, 3.57, 7.37], [4.61, 0.12, 7.78], [2.51, 2.68, 7.78], [1.44, 4.15, 8.29], [0.93, 1.6, 8.29], [2.36, 0.47, 9.06], [0.02, 3.03, 9.06], [4.01, 4.85, 9.51], [3.11, 2.29, 9.51], [0.74, 3.12, 10.79], [1.64, 0.56, 10.79], [2.38, 2.35, 11.17], [4.75, 4.91, 11.17], [3.83, 1.23, 11.88], [3.29, 3.79, 11.88], [0.0, 2.68, 12.59], [2.37, 0.12, 12.59], [1.65, 1.91, 12.94], [0.73, 4.47, 12.94], [3.1, 0.21, 14.29], [4.02, 2.76, 14.29], [4.75, 4.55, 14.64], [2.37, 2.0, 14.64], [1.45, 3.44, 15.35], [0.92, 0.88, 15.35], [2.37, 4.88, 16.06], [0.0, 2.32, 16.06], [4.02, 4.11, 16.42], [3.1, 1.56, 16.42], [0.73, 2.41, 17.76], [1.65, 4.97, 17.76], [2.37, 1.64, 18.12], [4.75, 4.2, 18.12], [3.83, 0.53, 18.83], [3.29, 3.09, 18.81], [-0.0, 1.97, 19.53], [2.37, 4.52, 19.53], [1.65, 1.21, 19.9], [0.73, 3.75, 19.91], [3.09, 4.59, 21.23], [4.03, 2.08, 21.21], [4.72, 3.79, 21.63], [2.41, 1.32, 21.56], [1.45, 2.71, 22.43], [0.88, 0.12, 22.34], [2.37, 4.29, 22.99], [0.04, 1.54, 23.23], [3.93, 3.34, 23.43], [3.08, 0.85, 23.25], [4.76, 0.98, 35.54], [4.75, 3.49, 35.54], [2.38, 4.79, 35.88], [2.38, 2.23, 34.69], [1.2, 4.79, 33.33], [3.56, 4.79, 33.33], [4.75, 2.24, 33.24], [2.38, 2.24, 32.09], [4.75, 0.96, 30.87], [4.75, 3.51, 30.87], [2.38, 4.79, 30.87], [2.38, 2.23, 29.64], [1.2, 4.79, 28.39], [3.58, 4.79, 28.39], [4.75, 2.27, 28.4], [2.38, 2.27, 27.15], [4.8, 1.06, 26.02], [4.73, 3.56, 25.8], [2.36, 4.8, 25.91], [2.46, 2.24, 24.76]], "largest_force_eV_per_A": 0.056}, "run_times": ["structure search with the learned potential PET-MAD and D3 (70 atoms): 277 s on 16 vCPUs (AMD EPYC).", "r²SCAN+rVV10 potentials and edges of a bulk crystal in our DFT code (10 atoms): 8 s on 16 vCPUs (AMD EPYC).", "HSE06 band edges of a bulk crystal in our DFT code (10 atoms): 20 s on 16 vCPUs (Intel Xeon).", "r²SCAN+rVV10 relaxation of a slab in our DFT code, 5 runs (20 to 70 atoms): 47 to 196 s each on 16 vCPUs (Intel Xeon).", "r²SCAN+rVV10 single point of a slab in our DFT code, 5 runs (20 to 70 atoms): 20 to 97 s each on 16 vCPUs (Intel Xeon)."]}